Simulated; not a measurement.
{"material": "amorphous Si₈₁La₁₉ oxynitride with 16% N", "family": "silicate, aluminate and oxynitride glasses", "design": {"Al": 0, "Mg": 0, "Sr": 0, "La": 19, "Y": 0, "Sc": 0, "Ta": 0, "Ti": 0, "nitrogen": 16}, "nominal_atomic_percent": {"Si": 29.31, "La": 6.87, "O": 53.61, "N": 10.21}, "method": "One small cell of this glass, which a learned potential quenched from the melt. r²SCAN in the DFT code relaxed the atoms without spin, in a cell whose volume the potential had set, and HSE06 was run on the result. A gap lies between a cell's highest filled and lowest empty levels at Γ, so tail and defect states count. The formation energy is from the elements' crystals and O₂ and N₂ molecules, with no correction. The quench is many orders of magnitude faster than any real melt's, and the glass has no hydrogen or pores, so a deposited film may be denser or lighter. This composition may crystallise, unmix or lose nitrogen when it is really melted.", "check_against_measurements": "None of these values has been checked against measurements.", "atoms_in_the_cell": {"La": 6, "N": 8, "O": 43, "Si": 23}, "shows_crystalline_order": false, "formation_energy_ev_per_atom": -2.745, "r2scan_gap_ev": 3.691, "hse06_gap_ev": 4.738, "relaxation": {"converged": true, "steps": 6, "energy_change_ev": -0.124, "largest_force_left_ev_per_angstrom": 0.059}, "structure_from_the_learned_potential": {"cubic_cell_side_angstrom": 10.455, "positions_angstrom": {"La": [[4.405, 7.709, 0.006], [1.812, 4.198, 6.2], [3.769, 7.078, 4.05], [2.444, 0.85, 9.235], [8.532, 5.546, 9.2], [7.221, 1.677, 9.871]], "N": [[7.533, 10.078, 8.859], [0.776, 2.28, 10.425], [9.562, 5.645, 1.083], [7.763, 7.36, 7.661], [1.282, 7.024, 10.208], [3.908, 0.895, 3.072], [6.192, 1.56, 7.692], [0.421, 4.806, 8.621]], "O": [[6.079, 6.71, 5.668], [6.591, 0.786, 1.851], [3.519, 8.895, 1.839], [2.561, 3.048, 4.432], [8.967, 3.097, 9.085], [1.097, 2.387, 7.858], [5.235, 3.062, 1.983], [4.079, 3.263, 7.718], [4.475, 1.073, 0.333], [0.125, 4.744, 4.257], [9.937, 7.343, 3.794], [3.389, 8.859, 8.634], [5.301, 3.937, 9.98], [7.106, 4.703, 0.992], [2.149, 9.36, 3.936], [9.272, 8.034, 9.558], [0.145, 0.16, 5.029], [6.321, 9.394, 6.508], [9.624, 2.599, 5.113], [5.054, 5.732, 8.033], [1.512, 0.417, 1.768], [4.686, 5.755, 1.506], [0.849, 9.824, 9.624], [6.674, 7.712, 10.074], [3.006, 5.091, 9.488], [9.213, 0.809, 1.342], [7.635, 6.502, 2.897], [8.312, 0.827, 3.853], [4.014, 5.214, 5.589], [1.574, 9.155, 6.666], [0.061, 8.28, 1.376], [0.187, 2.519, 2.673], [7.908, 8.251, 4.943], [3.806, 8.04, 6.045], [8.112, 9.07, 2.502], [2.739, 0.766, 5.592], [4.914, 2.153, 5.316], [2.116, 6.723, 7.674], [1.746, 6.475, 5.017], [8.448, 3.968, 3.048], [1.443, 6.237, 2.467], [6.259, 4.095, 6.508], [8.415, 0.587, 6.457]], "Si": [[0.644, 6.256, 3.912], [2.792, 8.195, 7.261], [4.986, 1.427, 1.822], [7.072, 0.164, 7.308], [5.357, 5.472, 6.408], [1.625, 10.07, 5.337], [7.048, 7.928, 6.275], [9.241, 1.004, 5.169], [5.43, 2.679, 6.754], [2.746, 10.129, 2.571], [0.25, 8.491, 10.2], [0.322, 1.526, 1.375], [7.719, 8.419, 9.017], [3.526, 1.782, 4.535], [5.478, 4.424, 1.125], [0.433, 6.657, 1.233], [8.066, 0.222, 2.397], [8.404, 7.81, 3.499], [9.812, 3.41, 3.71], [4.328, 4.482, 8.807], [0.197, 3.112, 9.051], [8.265, 5.252, 2.041], [1.618, 5.901, 9.002]]}}, "structure_relaxed_by_dft": {"cubic_cell_side_angstrom": 10.455, "positions_angstrom": {"La": [[4.491, 7.791, 0.024], [1.818, 4.181, 6.185], [3.741, 7.093, 4.086], [2.443, 0.853, 9.167], [8.574, 5.519, 9.196], [7.201, 1.659, 9.87]], "N": [[7.526, 10.079, 8.841], [0.785, 2.241, 10.402], [9.567, 5.648, 1.113], [7.75, 7.377, 7.67], [1.265, 6.992, 10.221], [3.9, 0.919, 3.06], [6.177, 1.552, 7.651], [0.396, 4.782, 8.63]], "O": [[6.065, 6.722, 5.67], [6.605, 0.769, 1.878], [3.495, 8.924, 1.838], [2.542, 3.031, 4.416], [8.962, 3.075, 9.09], [1.08, 2.386, 7.829], [5.271, 3.052, 1.944], [4.082, 3.27, 7.687], [4.538, 1.042, 0.326], [0.129, 4.727, 4.255], [9.901, 7.299, 3.752], [3.44, 8.838, 8.635], [5.302, 3.937, 9.95], [7.119, 4.694, 0.975], [2.167, 9.381, 3.965], [9.295, 8.049, 9.566], [0.18, 0.194, 5.078], [6.316, 9.396, 6.481], [9.61, 2.613, 5.125], [4.993, 5.749, 8.019], [1.483, 0.428, 1.818], [4.697, 5.748, 1.469], [0.889, 9.804, 9.636], [6.72, 7.74, 10.112], [2.96, 5.0, 9.459], [9.197, 0.802, 1.333], [7.587, 6.512, 2.877], [8.351, 0.813, 3.864], [4.018, 5.194, 5.56], [1.604, 9.188, 6.713], [0.079, 8.289, 1.374], [0.137, 2.543, 2.65], [7.912, 8.239, 4.939], [3.793, 8.027, 6.062], [8.106, 9.062, 2.491], [2.78, 0.78, 5.614], [4.915, 2.212, 5.29], [2.11, 6.719, 7.698], [1.7, 6.486, 5.042], [8.411, 3.996, 3.082], [1.453, 6.264, 2.49], [6.259, 4.118, 6.525], [8.417, 0.593, 6.466]], "Si": [[0.632, 6.242, 3.911], [2.795, 8.184, 7.293], [5.005, 1.418, 1.817], [7.055, 0.157, 7.292], [5.342, 5.48, 6.407], [1.658, 10.088, 5.373], [7.043, 7.93, 6.278], [9.253, 1.011, 5.194], [5.437, 2.695, 6.739], [2.73, 10.14, 2.581], [0.277, 8.483, 10.204], [0.311, 1.53, 1.373], [7.754, 8.425, 9.026], [3.535, 1.793, 4.534], [5.488, 4.424, 1.092], [0.436, 6.664, 1.255], [8.079, 0.221, 2.408], [8.378, 7.8, 3.486], [9.777, 3.412, 3.715], [4.314, 4.474, 8.788], [0.181, 3.082, 9.04], [8.248, 5.258, 2.043], [1.602, 5.871, 9.011]]}}, "run_times": ["a learned potential's quench at 7 K/ps in LAMMPS, 4 melts to a run, 4 runs (398 to 401 atoms): 2,347 to 4,456 s each on 4 vCPUs (AMD EPYC).", "a learned potential's quench of 6 small cells in LAMMPS (80 atoms): 271 s on 4 vCPUs (AMD EPYC).", "r²SCAN relaxation, 6 runs (80 to 83 atoms): 36 to 140 s each on 16 vCPUs (Intel Xeon).", "r²SCAN single point, 6 runs (80 to 83 atoms): 7 to 24 s each on 16 vCPUs (Intel Xeon).", "HSE06 single point, 6 runs (80 to 83 atoms): 11 to 31 s each on 16 vCPUs (AMD EPYC, Intel Xeon)."]}